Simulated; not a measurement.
{"series": "On surfaces of HfO₂ that end in a halide, a metal atom takes 2 CO", "what_changes": "the face or the site", "about": "These values are gathered from the members' own records, and the series may have further members that aren't given here. A pair of members is compared in the methods that have both. The methods disagree on it if two put it in opposite orders, each by more than any stated margin, and it's otherwise too close to tell if one is within that margin. Signs are counted likewise. A percentage is null where the mean size is within the margin. Agreement between methods doesn't show that they're right.", "quantities": [{"quantity": "the energy to take up the last ligand, in eV", "methods_and_checks": ["A model of a step in thermal atomic layer etching. Materials and reagents are varied systematically, so this pair needn't be a known or workable etch. Each value is the energy of its equation's right side less the left, so a large positive one is a very unfavourable step. What isn't in square brackets is a gas. Each gas is the one written molecule, though some would condense or form dimers, as those of Al and Ga do strongly. Plane-wave PAW DFT, with no zero-point terms. Learned potentials proposed the structures, r²SCAN+rVV10 converged them, and any other method is a single point on those. RPBE has no dispersion term, so can put a state that dispersion binds, as it does a large adsorbed molecule, far too high. This sort of step hasn't been checked against measurements on surfaces. With two or more ligands on the atom, one search alone can miss a far lower form. "], "members": [{"member": "amorphous HfO₂ with 6.7 F per nm²", "note": "[Hf with 1 CO] + CO → [Hf with 2 CO]. It starts from a rebuilt surface, 0.21 eV below the prepared one in r²SCAN+rVV10, in which the Hf atom has 5 F and 1 O as neighbours. An O and an F beside that atom have traded sites. With 1 CO, 1 of the surface's own O has changed site. That state's energy includes this, on which the methods can differ much. By a learned potential, the surface with 2 CO on its Hf atom is metastable by about 0.8 eV. The whole face can rebuild to a lower form. Its own record lists a doubt.", "r²SCAN+rVV10": 0.04, "HSE06-D3(BJ)": -0.08, "rev-vdW-DF2": -0.14, "RPBE": -0.71, "ωB97M-V": 0.15}, {"member": "chlorinated monoclinic HfO₂(-111), with 9.2 Cl per nm²", "note": "One of its states wasn't found as a sound minimum, though it may have one."}, {"member": "fluorinated monoclinic HfO₂(-111), with 18.3 F per nm²", "note": "[Hf with 1 CO] + CO → [Hf with 2 CO]. It starts from a rebuilt surface, 1.19 eV below the prepared one in r²SCAN+rVV10, in which the Hf atom has already come out onto the surface, 6.3 Å from its site, and has 6 F as neighbours. An O and an F have also traded sites 8 Å from that atom, which gives 0.2 eV of that gain. With 1 CO, 1 of the surface's own O has changed site. That state's energy includes this, on which the methods can differ much. With 2 CO, 1 of the surface's own O has changed site. That state's energy includes this, on which the methods can differ much. By a learned potential, the surface with 1 CO on its Hf atom is metastable by about 0.2 eV. The whole face can rebuild to a lower form. Its own record lists a doubt.", "r²SCAN+rVV10": -0.39, "HSE06-D3(BJ)": -0.34, "rev-vdW-DF2": -0.3, "RPBE": -0.01, "ωB97M-V": -0.33}], "agreement": {"margin": 0.03, "all methods but RPBE": {"on_each_member's_sign": {"agree": 1, "disagree": 1}, "on_each_pair's_order": {"agree": 1, "disagree": 0}}, "all methods": {"on_each_member's_sign": {"agree": 0, "disagree": 1, "too_close_to_tell": 1}, "on_each_pair's_order": {"agree": 0, "disagree": 1}}, "HSE06-D3(BJ) against r²SCAN+rVV10": {"on_each_member's_sign": {"agree": 1, "disagree": 1}, "on_each_pair's_order": {"agree": 1, "disagree": 0}, "mean_difference": -0.035, "mean_absolute_difference_as_percent_of_the_mean_size": 39.5, "mean_absolute_difference_in_changes_between_members_as_percent_of_their_mean_size": 39.5}, "rev-vdW-DF2 against r²SCAN+rVV10": {"on_each_member's_sign": {"agree": 1, "disagree": 1}, "on_each_pair's_order": {"agree": 1, "disagree": 0}, "mean_difference": -0.045, "mean_absolute_difference_as_percent_of_the_mean_size": 62.8, "mean_absolute_difference_in_changes_between_members_as_percent_of_their_mean_size": 62.8}, "ωB97M-V against r²SCAN+rVV10": {"on_each_member's_sign": {"agree": 2, "disagree": 0}, "on_each_pair's_order": {"agree": 1, "disagree": 0}, "mean_difference": 0.085, "mean_absolute_difference_as_percent_of_the_mean_size": 39.5, "mean_absolute_difference_in_changes_between_members_as_percent_of_their_mean_size": 11.6}, "RPBE against r²SCAN+rVV10": {"on_each_member's_sign": {"agree": 0, "disagree": 1, "too_close_to_tell": 1}, "on_each_pair's_order": {"agree": 0, "disagree": 1}, "mean_difference": -0.185, "mean_absolute_difference_as_percent_of_the_mean_size": 262.8, "mean_absolute_difference_in_changes_between_members_as_percent_of_their_mean_size": 262.8}}}, {"quantity": "the energy for the atom to leave with its ligands, in eV", "methods_and_checks": ["A model of a step in thermal atomic layer etching. Materials and reagents are varied systematically, so this pair needn't be a known or workable etch. Each value is the energy of its equation's right side less the left, so a large positive one is a very unfavourable step. What isn't in square brackets is a gas. Each gas is the one written molecule, though some would condense or form dimers, as those of Al and Ga do strongly. Plane-wave PAW DFT, with no zero-point terms. Learned potentials proposed the structures, r²SCAN+rVV10 converged them, and any other method is a single point on those. RPBE has no dispersion term, so can put a state that dispersion binds, as it does a large adsorbed molecule, far too high. This sort of step hasn't been checked against measurements on surfaces. With two or more ligands on the atom, one search alone can miss a far lower form. "], "members": [{"member": "amorphous HfO₂ with 6.7 F per nm²", "note": "[Hf with 2 CO] → [vacancy] + HfF₄(CO)₂. It starts from a rebuilt surface, 0.21 eV below the prepared one in r²SCAN+rVV10, in which the Hf atom has 5 F and 1 O as neighbours. An O and an F beside that atom have traded sites. Around the vacancy, 1 of the surface's own O has changed site. That state's energy includes this, on which the methods can differ much. By a learned potential, the surface with 2 CO on its Hf atom is metastable by about 0.8 eV. The whole face can rebuild to a lower form. Its own record lists a doubt.", "r²SCAN+rVV10": 4.04, "HSE06-D3(BJ)": 3.85, "rev-vdW-DF2": 3.24, "RPBE": 1.53, "ωB97M-V": 4.12}, {"member": "chlorinated monoclinic HfO₂(-111), with 9.2 Cl per nm²", "note": "One of its states wasn't found as a sound minimum, though it may have one."}, {"member": "fluorinated monoclinic HfO₂(-111), with 18.3 F per nm²", "note": "[Hf with 2 CO] → [vacancy] + HfF₄(CO)₂. It starts from a rebuilt surface, 1.19 eV below the prepared one in r²SCAN+rVV10, in which the Hf atom has already come out onto the surface, 6.3 Å from its site, and has 6 F as neighbours. An O and an F have also traded sites 8 Å from that atom, which gives 0.2 eV of that gain. With 2 CO, 1 of the surface's own O has changed site. That state's energy includes this, on which the methods can differ much. The whole face can rebuild to a lower form. Its own record lists a doubt.", "r²SCAN+rVV10": 2.94, "HSE06-D3(BJ)": 2.66, "rev-vdW-DF2": 2.15, "RPBE": 0.16, "ωB97M-V": 2.97}], "agreement": {"margin": 0.03, "all methods but RPBE": {"on_each_member's_sign": {"agree": 2, "disagree": 0}, "on_each_pair's_order": {"agree": 1, "disagree": 0}}, "all methods": {"on_each_member's_sign": {"agree": 2, "disagree": 0}, "on_each_pair's_order": {"agree": 1, "disagree": 0}}, "HSE06-D3(BJ) against r²SCAN+rVV10": {"on_each_member's_sign": {"agree": 2, "disagree": 0}, "on_each_pair's_order": {"agree": 1, "disagree": 0}, "mean_difference": -0.235, "mean_absolute_difference_as_percent_of_the_mean_size": 6.7, "mean_absolute_difference_in_changes_between_members_as_percent_of_their_mean_size": 8.2}, "rev-vdW-DF2 against r²SCAN+rVV10": {"on_each_member's_sign": {"agree": 2, "disagree": 0}, "on_each_pair's_order": {"agree": 1, "disagree": 0}, "mean_difference": -0.795, "mean_absolute_difference_as_percent_of_the_mean_size": 22.8, "mean_absolute_difference_in_changes_between_members_as_percent_of_their_mean_size": 0.9}, "ωB97M-V against r²SCAN+rVV10": {"on_each_member's_sign": {"agree": 2, "disagree": 0}, "on_each_pair's_order": {"agree": 1, "disagree": 0}, "mean_difference": 0.055, "mean_absolute_difference_as_percent_of_the_mean_size": 1.6, "mean_absolute_difference_in_changes_between_members_as_percent_of_their_mean_size": 4.5}, "RPBE against r²SCAN+rVV10": {"on_each_member's_sign": {"agree": 2, "disagree": 0}, "on_each_pair's_order": {"agree": 1, "disagree": 0}, "mean_difference": -2.64, "mean_absolute_difference_as_percent_of_the_mean_size": 75.8, "mean_absolute_difference_in_changes_between_members_as_percent_of_their_mean_size": 24.5}}}, {"quantity": "the energy of the whole removal from this site, in eV", "methods_and_checks": ["A model of a step in thermal atomic layer etching. Materials and reagents are varied systematically, so this pair needn't be a known or workable etch. Each value is the energy of its equation's right side less the left, so a large positive one is a very unfavourable step. What isn't in square brackets is a gas. Each gas is the one written molecule, though some would condense or form dimers, as those of Al and Ga do strongly. Plane-wave PAW DFT, with no zero-point terms. Learned potentials proposed the structures, r²SCAN+rVV10 converged them, and any other method is a single point on those. RPBE has no dispersion term, so can put a state that dispersion binds, as it does a large adsorbed molecule, far too high. This sort of step hasn't been checked against measurements on surfaces. With two or more ligands on the atom, one search alone can miss a far lower form. "], "members": [{"member": "amorphous HfO₂ with 6.7 F per nm²", "note": "[surface] + 2 CO → [vacancy] + HfF₄(CO)₂. It starts from a rebuilt surface, 0.21 eV below the prepared one in r²SCAN+rVV10, in which the Hf atom has 5 F and 1 O as neighbours. An O and an F beside that atom have traded sites. Around the vacancy, 1 of the surface's own O has changed site. That state's energy includes this, on which the methods can differ much. The whole face can rebuild to a lower form. Its own record lists a doubt.", "r²SCAN+rVV10": 3.87, "HSE06-D3(BJ)": 3.72, "rev-vdW-DF2": 3.13, "RPBE": 1.82, "ωB97M-V": 4.1}, {"member": "chlorinated monoclinic HfO₂(-111), with 9.2 Cl per nm²", "note": "[surface] + 2 CO → [vacancy] + HfCl₄(CO)₂. It starts from a rebuilt surface, 0.76 eV below the prepared one in r²SCAN+rVV10, in which the Hf atom has already come out onto the surface, 3.2 Å from its site, and has 5 Cl and 1 O as neighbours. Some O and Cl have also changed sites. Around the vacancy, 1 of the surface's own O has changed site. That state's energy includes this, on which the methods can differ much. Its own record lists a doubt.", "r²SCAN+rVV10": 1.63, "HSE06-D3(BJ)": 1.99, "rev-vdW-DF2": 1.32, "RPBE": -0.02, "ωB97M-V": 2.09}, {"member": "fluorinated monoclinic HfO₂(-111), with 18.3 F per nm²", "note": "[surface] + 2 CO → [vacancy] + HfF₄(CO)₂. It starts from a rebuilt surface, 1.19 eV below the prepared one in r²SCAN+rVV10, in which the Hf atom has already come out onto the surface, 6.3 Å from its site, and has 6 F as neighbours. An O and an F have also traded sites 8 Å from that atom, which gives 0.2 eV of that gain. The whole face can rebuild to a lower form. Its own record lists a doubt.", "r²SCAN+rVV10": 2.12, "HSE06-D3(BJ)": 2.04, "rev-vdW-DF2": 1.69, "RPBE": 0.87, "ωB97M-V": 2.3}], "agreement": {"margin": 0.03, "all methods but RPBE": {"on_each_member's_sign": {"agree": 3, "disagree": 0}, "on_each_pair's_order": {"agree": 3, "disagree": 0}}, "all methods": {"on_each_member's_sign": {"agree": 2, "disagree": 0, "too_close_to_tell": 1}, "on_each_pair's_order": {"agree": 3, "disagree": 0}}, "HSE06-D3(BJ) against r²SCAN+rVV10": {"on_each_member's_sign": {"agree": 3, "disagree": 0}, "on_each_pair's_order": {"agree": 3, "disagree": 0}, "mean_difference": 0.0433, "mean_absolute_difference_as_percent_of_the_mean_size": 7.7, "mean_absolute_difference_in_changes_between_members_as_percent_of_their_mean_size": 22.8}, "rev-vdW-DF2 against r²SCAN+rVV10": {"on_each_member's_sign": {"agree": 3, "disagree": 0}, "on_each_pair's_order": {"agree": 3, "disagree": 0}, "mean_difference": -0.493, "mean_absolute_difference_as_percent_of_the_mean_size": 19.4, "mean_absolute_difference_in_changes_between_members_as_percent_of_their_mean_size": 19.2}, "ωB97M-V against r²SCAN+rVV10": {"on_each_member's_sign": {"agree": 3, "disagree": 0}, "on_each_pair's_order": {"agree": 3, "disagree": 0}, "mean_difference": 0.29, "mean_absolute_difference_as_percent_of_the_mean_size": 11.4, "mean_absolute_difference_in_changes_between_members_as_percent_of_their_mean_size": 12.5}, "RPBE against r²SCAN+rVV10": {"on_each_member's_sign": {"agree": 2, "disagree": 0, "too_close_to_tell": 1}, "on_each_pair's_order": {"agree": 3, "disagree": 0}, "mean_difference": -1.65, "mean_absolute_difference_as_percent_of_the_mean_size": 65.0, "mean_absolute_difference_in_changes_between_members_as_percent_of_their_mean_size": 35.7}}}]}